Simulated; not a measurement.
{"property": "wetting of a surface by a metal: the energies of its first pseudomorphic layers", "metal": "Zr", "substrate": "Mo(100)", "series": ["Whole layers on Mo(100), by the metal", "Whole layers of Zr, by the substrate"], "slab": "The slab was cut from the bulk crystal, and its lowest 2 atoms are held. Its cell has 10 atoms.", "method": "Plane-wave PAW DFT, with a dipole correction, a 15×15 k-mesh and 0.15 eV of Gaussian smearing, from which the energies are extrapolated to none. r²SCAN+rVV10 (cutoff 450 eV) chose the structures. PBEsol (420 eV), rev-vdW-DF2 (420 eV) and RPBE (420 eV) relaxed those again wherever they give a value, with no wider search. Each of these has its own lattice constant. In the DFT code each final energy had a search for lower electronic states with collinear spins, which doesn't try every magnetic order. There is no spin–orbit, zero-point or thermal term, and no vibrations were calculated. The free atom is in each method's lowest state, which needn't be the real atom's.", "search": "Each layer has one atom in the face's smallest cell. It was relaxed from each deep hollow of the best stack so far. Each method then relaxed the best again from a shifted start with no symmetry, while the other places may be saddles. The buried layer began as the first, with its atom and the substrate's top one swapped. The face's smallest cell allows nothing with a longer period, such as a slightly denser or looser layer, a dislocation, a ripple, or an alloy or antiferromagnetic order within a layer, any of which could lie lower. The clean face is unreconstructed too, which favours wetting where the real one reconstructs.", "definitions": "A layer's energy is the best stack's with it less the best without it, for each atom, over the unstrained bulk metal. If the first is negative, a whole layer is lower than large islands on this bare surface, so the metal wets it in equilibrium. If it's positive, this pseudomorphic layer alone doesn't wet.", "known_errors": "This method missed our own mark against measurements. In r²SCAN+rVV10 the first layer's sign gave the observed growth in 29 of 35 pairs, and wrongly said 'wets' in 1 and 'does not wet' in 5, while guessing that metals alone are wetted gets 29. Most of the latter misses are cobalt's. Real growth needn't be in equilibrium, and no nitride or carbide was among those pairs. On twelve of their own faces, metals' layers, which should be zero, were within 0.04 eV of it (about 1% of their cohesive energies). The smallest cell can hold a layer that isn't stable. Growing a stack layer by layer can miss a lower one. ", "doubts": ["Some of these results are doubtful; see the notes after them."], "layers'_energies_over_the_bulk_metal_eV": {"layer 1": {"r²SCAN+rVV10": -1.32, "PBEsol": -1.27, "rev-vdW-DF2": -1.22, "RPBE": -1.12}, "layer 2": {"r²SCAN+rVV10": 0.1, "PBEsol": 0.11, "rev-vdW-DF2": 0.09, "RPBE": 0.12}, "layer 3": {"r²SCAN+rVV10": 0.06, "PBEsol": 0.0, "rev-vdW-DF2": 0.01, "RPBE": 0.04}}, "agreement_on_the_sign": {"layer 1": "all 4 methods agree", "layer 2": "all 4 methods agree", "layer 3": "too close to tell, as a value is within 0.04 eV of zero"}, "first_layer's_change_of_the_surface_energy_J_per_m2": {"r²SCAN+rVV10": -2.15, "PBEsol": -2.08, "rev-vdW-DF2": -1.97, "RPBE": -1.78}, "first_layer's_binding_against_free_atoms_eV": {"r²SCAN+rVV10": 7.28, "PBEsol": 8.06, "rev-vdW-DF2": 7.57, "RPBE": 6.78}, "first_layer_buried_under_the_substrate's_top_layer_over_lying_on_it_eV": {"r²SCAN+rVV10": 1.56, "PBEsol": 1.66, "rev-vdW-DF2": 1.56, "RPBE": 1.47}, "free_atom's_unpaired_electrons": {"r²SCAN+rVV10": 4.0, "PBEsol": 4.0, "rev-vdW-DF2": 2.0, "RPBE": 2.0}, "bulk_metal_cohesive_energy_eV": {"r²SCAN+rVV10": 5.96, "PBEsol": 6.79, "rev-vdW-DF2": 6.35, "RPBE": 5.66}, "in_r²SCAN+rVV10": {"surface_cell_ang": [[3.143, 0.0], [0.0, 3.143]], "bulk_metal": "hcp, with a = 3.234 Å and c = 5.139 Å", "principal_strains_of_the_layers_percent": {"against fcc (100) at the same volume per atom": [-1.9, -1.9]}, "clean_slab": {"work_function_eV": 3.92}, "with 1 layer": {"neighbours_beneath_from_the_first_layer_up": ["4 Mo at 2.83 Å and 1 Mo at 3.26 Å, and straight above Mo at a depth of 3.26 Å"], "bader_charges_from_the_first_layer_up_e": [0.71], "Hirshfeld_moments_from_the_first_layer_up_muB": [0.24], "top_layer's_d_band_centre_within_-10_to_8_eV_of_the_Fermi_level_eV": 1.31, "work_function_eV": 3.91, "atoms_ang": ["Mo 0.000 0.000 2.000", "Mo 1.572 1.572 3.572", "Mo -0.001 -0.001 5.138", "Mo 1.570 1.570 6.693", "Mo -0.003 -0.003 8.291", "Mo 1.568 1.568 9.836", "Mo -0.005 -0.005 11.445", "Mo 1.565 1.565 12.963", "Mo -0.007 -0.007 14.603", "Mo 1.565 1.565 16.114", "Zr 3.137 3.137 17.865"]}, "with 2 layers": {"neighbours_beneath_from_the_first_layer_up": ["4 Mo at 2.90 Å and 1 Mo at 3.35 Å, and straight above Mo at a depth of 3.35 Å", "4 Zr at 3.08 Å, and straight above Mo at a depth of 4.00 Å"], "bader_charges_from_the_first_layer_up_e": [0.81, -0.19], "Hirshfeld_moments_from_the_first_layer_up_muB": [-0.02, 0.59], "top_layer's_d_band_centre_within_-10_to_8_eV_of_the_Fermi_level_eV": 1.61, "work_function_eV": 4.13, "atoms_ang": ["Mo 0.000 0.000 2.000", "Mo 1.572 1.572 3.572", "Mo -0.001 -0.001 5.137", "Mo 1.570 1.570 6.695", "Mo -0.002 -0.002 8.292", "Mo 1.569 1.569 9.835", "Mo -0.003 -0.003 11.441", "Mo 1.568 1.568 12.970", "Mo -0.004 -0.004 14.603", "Mo 1.568 1.568 16.089", "Zr 3.140 3.140 17.952", "Zr 4.711 4.711 20.089"]}, "with 3 layers": {"neighbours_beneath_from_the_first_layer_up": ["1 Mo at 2.89 Å, 3 Mo at 2.90 Å and 1 Mo at 3.34 Å, and straight above Mo at a depth of 3.34 Å", "4 Zr at 3.18 Å, and straight above Mo at a depth of 4.13 Å", "4 Zr at 3.10 Å, and straight above Zr at a depth of 4.43 Å"], "Hirshfeld_moments_from_the_first_layer_up_muB": [-0.01, -0.04, 0.57], "top_layer's_d_band_centre_within_-10_to_8_eV_of_the_Fermi_level_eV": 1.5, "work_function_eV": 4.1, "atoms_ang": ["Mo 0.000 0.000 2.000", "Mo 1.572 1.572 3.572", "Mo 0.000 0.000 5.138", "Mo 1.573 1.573 6.695", "Mo 0.002 0.002 8.293", "Mo 1.574 1.574 9.835", "Mo 0.004 0.004 11.445", "Mo 1.576 1.576 12.970", "Mo 0.005 0.005 14.606", "Mo 1.578 1.578 16.089", "Zr 3.151 3.151 17.944", "Zr 4.723 4.723 20.220", "Zr 6.295 6.295 22.379"]}, "with the buried layer": {"top_atoms_ang": ["Mo 1.571 1.571 13.020", "Mo -0.001 -0.001 14.521", "Zr 1.570 1.570 16.343", "Mo 3.142 3.142 18.061"]}}, "notes_on_the_results": {"doubts": ["The clean slab is magnetic in r²SCAN+rVV10, which may be an artefact, and the energies there include whatever of that magnetism the metal quenches."]}, "run_times": ["r²SCAN+rVV10 relaxation of a bulk metal in the DFT code, 2 runs (1 to 2 atoms): 9 to 15 s each on 8 vCPUs (AMD EPYC).", "r²SCAN+rVV10 relaxation of a clean slab (10 atoms): 305 s on 16 vCPUs (AMD EPYC).", "r²SCAN+rVV10 relaxation of whole layers, with the search for lower states, in the DFT code, 4 runs (11 to 13 atoms): 456 to 735 s each on 8 vCPUs (AMD EPYC).", "r²SCAN+rVV10 relaxation of whole layers from a shifted start, with no symmetry, in the DFT code, 8 runs (11 to 13 atoms): 238 to 846 s each on 8 vCPUs (AMD EPYC).", "PBEsol relaxation of a bulk metal in the DFT code, 2 runs (1 to 2 atoms): 7 to 10 s each on 8 vCPUs (AMD EPYC).", "PBEsol relaxation of a clean slab (10 atoms): 18 s on 16 vCPUs (AMD EPYC).", "PBEsol relaxation of whole layers, with the search for lower states, in the DFT code, 4 runs (11 to 13 atoms): 144 to 268 s each on 8 vCPUs (AMD EPYC).", "PBEsol relaxation of whole layers from a shifted start, with no symmetry, in the DFT code, 4 runs (11 to 13 atoms): 69 to 270 s each on 8 vCPUs (AMD EPYC).", "rev-vdW-DF2 relaxation of a bulk metal in the DFT code, 2 runs (1 to 2 atoms): 7 to 14 s each on 8 vCPUs (AMD EPYC).", "rev-vdW-DF2 relaxation of a clean slab (10 atoms): 24 s on 16 vCPUs (AMD EPYC).", "rev-vdW-DF2 relaxation of whole layers, with the search for lower states, in the DFT code, 4 runs (11 to 13 atoms): 150 to 320 s each on 8 vCPUs (AMD EPYC).", "rev-vdW-DF2 relaxation of whole layers from a shifted start, with no symmetry, in the DFT code, 4 runs (11 to 13 atoms): 108 to 252 s each on 8 vCPUs (AMD EPYC).", "RPBE relaxation of a bulk metal in the DFT code, 2 runs (1 to 2 atoms): 7 to 9 s each on 8 vCPUs (AMD EPYC).", "RPBE relaxation of a clean slab (10 atoms): 20 s on 16 vCPUs (AMD EPYC).", "RPBE relaxation of whole layers, with the search for lower states, in the DFT code, 4 runs (11 to 13 atoms): 111 to 467 s each on 8 vCPUs (AMD EPYC, Intel Xeon).", "RPBE relaxation of whole layers from a shifted start, with no symmetry, in the DFT code, 4 runs (11 to 13 atoms): 141 to 285 s each on 8 vCPUs (AMD EPYC).", "r²SCAN+rVV10 single point of a clean slab, with the search for lower states, in the DFT code (10 atoms): 146 s on 16 vCPUs (AMD EPYC).", "r²SCAN+rVV10 states of a free atom in the DFT code (1 atoms): 291 s on 8 vCPUs (AMD EPYC).", "PBEsol single point of a clean slab, with the search for lower states, in the DFT code (10 atoms): 52 s on 16 vCPUs (AMD EPYC).", "PBEsol states of a free atom in the DFT code (1 atoms): 100 s on 8 vCPUs (AMD EPYC).", "rev-vdW-DF2 single point of a clean slab, with the search for lower states, in the DFT code (10 atoms): 54 s on 16 vCPUs (AMD EPYC).", "rev-vdW-DF2 states of a free atom in the DFT code (1 atoms): 60 s on 8 vCPUs (AMD EPYC).", "RPBE single point of a clean slab, with the search for lower states, in the DFT code (10 atoms): 62 s on 16 vCPUs (AMD EPYC).", "RPBE states of a free atom in the DFT code (1 atoms): 22 s on 8 vCPUs (AMD EPYC)."]}